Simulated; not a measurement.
{"step": "cyclo[CH2CH2CH2CH2CH]* → cyclo[CH2CH2CH2CHCH]* + H*", "face": "MnP-type RhSi(011)", "method": "r²SCAN+rVV10 single points in two plane-wave PAW programs, our DFT code and VASP 6.6.1 (at 600 eV, mostly on its GW or hard potentials, with real-space projectors and from a rough start in RPBE), on a saddle and the minima on its two sides, as rev-vdW-DF2 made them from a learned potential's path. They share the slab of 96 atoms, the k-mesh and the smearing. Both values are without spin, so that they can be compared. rev-vdW-DF2 found no moment at the saddle, though r²SCAN may have a lower, magnetic state. The minima needn't be the lowest states of the reactants and products, and a star marks what is adsorbed. This tests the programs, and says nothing of the functional's own error.", "bonded": {"before": "C to 1 Si", "top": "C to 1 Si; H to 1 Rh", "after": "H to 2 Rh"}, "top_above_the_minimum_before_it_eV": {"our DFT code": 1.202, "VASP": 1.198, "difference": "0.004 eV, 0.3% of their mean size"}, "top_above_the_minimum_after_it_eV": {"our DFT code": 0.302, "VASP": 0.294, "difference": "0.008 eV, 2.7% of their mean size"}, "run_times": ["r²SCAN+rVV10 single point on a slab in our DFT code, with a search for lower electronic states, 3 runs (110 atoms): 190 to 206 s each on 16 vCPUs (AMD EPYC)."]}